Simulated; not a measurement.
{"what": "One Ne atom of 50 eV hits bare monoclinic HfO₂(-111), along the normal, as an ion from a plasma would", "aimed_at": "a point 0.1 Å from the highest Hf atom", "series": "Other records change one of the energy, the projectile, the angle, the aim and the surface.", "method": "Born–Oppenheimer dynamics on r²SCAN forces from plane-wave PAW DFT in VASP, at a cutoff of 400 eV, with the PAW files O_GW_new, Hf_sv_GW and Ne_GW, the Γ point, Gaussian smearing of 0.08 eV and no dipole correction. Our script moved the atoms by velocity Verlet, with a varying time step. The slab was relaxed in r²SCAN, to forces of 0.03 eV/Å, and starts at rest, with no thermal or zero-point motion. The Ne arrives as a neutral atom with 50 eV far from the surface, and stands for an ion that has been neutralised on its way in. The atoms at the slab's back are on weak springs, with friction and a mass of at least 16 daltons, so that they take up the shock as a deep solid would. Atoms over 4.6 Å to the side of the first contact have a weaker friction, which takes up what would have spread sideways, unless the projectile has touched them or they're off their sites. Spin-polarised states are tried as atoms come loose. They're also tried every 70 steps while a bond is broken. From 152 fs on, up to 32 more trials come every four steps while a recoil of B, C, N, O, S, Se, Mo or W that has been torn from its bonds has no moment, or has come back with a high spin (when a lower one is tried), and up to 20 of them every ten steps while a bond is broken and there's no spin. A torn recoil counts as loose. If a trial's state is lower, and the atom or group that gains the moment is loose, that gets the difference back as motion, having been pulled back by too high a state. Otherwise the difference is lost. Whatever comes clear of the slab is taken out of the cell, and its energy is corrected for the rest of its way by calculating it and the slab apart. The run ends 60 fs after the last atom had 1 eV or was on its way out, or at a limit of time or steps. It goes on for up to 510 fs after the hardest collision while a halogen, or a projectile heavier than He, is driven in and most of the energy is potential, since it may then rebound. This one first stopped at 152 fs, and was continued in case a displaced atom had been slow only at its turning point. If a bond has changed, an atom other than H is over 2 Å from its place, or the slab has gained or lost an atom, it's then relaxed with its back held, which is a sudden quench.", "surface": "The slab was cut from the bulk crystal, with 3 trilayers, of which the lowest is held. Its back is bare and relaxed. For this impact it was thickened by 3.2 Å of its crystal. The cell is Hf₄₈O₉₆, over 131 Å², and 12.0 Å thick. Here only 27 atoms count as its back, and the rest are free.", "known_errors": "This is one trajectory, and no yield or mean. The first collision changes smoothly with the aim and the energy, but what leaves and what damage stays can change wholly with a shift of a few tenths of an Å, as a real surface's vibrations would bring. The surface is undamaged, where one under a plasma is soon disordered. The electrons stay in their ground state, so an ion's neutralisation energy and any heating of the electrons are left out. Along the part of its path that lies no more than 1 Å outside the slab, Lindhard and Scharff's formula puts the projectile's loss to them at 1.2 eV (2% of its energy), which is only a rough guide for so slow an atom, and ignores the slab's gap, which should lessen it. The usual cells' sizes and frictions were tested with the learned potential NEP89 and a ZBL repulsion, on 780 impacts of Ar at 25 to 75 eV on 13 surfaces, against cells of about 800 to 1,500 atoms, which for the amorphous ones were wider but no deeper. The projectile's fate was the same in 97%, and the energy that it kept differed by a mean 0.4% of the impact's. Where either cell lost an atom off its top, both lost as many in about 70%. The counts of broken bonds differed by 28% of their mean. This sort of impact hasn't been checked against measurements.", "doubts": ["Some of these results are doubtful; see the notes after them."], "depths": "Depths count down from the host's top, which is the highest atom of its own elements in the slab at rest, outside any loose molecule, and are negative above that. Bonds are judged by distance.", "first_atoms_near_the_line_of_flight_in_r²SCAN": [{"atom": "O", "depth_Å": 0.0, "off_the_line_by_Å": 1.69, "bonded_to": "2 Hf", "its_shortest_bond_Å": 1.97, "Bader_charge_e": -1.19}, {"atom": "Hf", "depth_Å": 0.9, "off_the_line_by_Å": 0.1, "bonded_to": "6 O", "its_shortest_bond_Å": 1.97, "Bader_charge_e": 2.62}, {"atom": "O", "depth_Å": 2.5, "off_the_line_by_Å": 1.15, "bonded_to": "3 Hf", "its_shortest_bond_Å": 2.0, "Bader_charge_e": -1.28}, {"atom": "O", "depth_Å": 2.18, "off_the_line_by_Å": 1.94, "bonded_to": "4 Hf", "its_shortest_bond_Å": 2.11, "Bader_charge_e": -1.36}], "outcome_in_r²SCAN": "The Ne is reflected, and keeps 32.31 eV (64.6% of its energy). Nothing else leaves within 527 fs. No bond is left broken or new.", "the_trajectory_in_r²SCAN": {"fs": 527, "steps": 215, "the_projectile's_greatest_depth_Å": -0.22, "its_closest_approaches_Å": {"Hf": 1.15, "O": 1.78}, "what_came_clear": [{"what": "Ne", "through": "the top", "clear_after_fs": 31, "kinetic_energy_far_away_eV": 32.31, "degrees_from_the_normal": 11, "turned_by_degrees": 169, "cost_of_the_rest_of_its_way_when_taken_out_eV": 0.0}], "greatest_kinetic_energy_of_one_of_the_slab's_atoms_eV": {"O": {"in_the_trajectory": 2.05, "from_a_head-on_collision_of_two_free_atoms": 49.33}, "Hf": {"in_the_trajectory": 16.45, "from_a_head-on_collision_of_two_free_atoms": 18.25}}, "where_the_energy_is_at_the_end_eV": {"the_motion_of_all_that_left": 32.31, "the_motion_of_all_that_stayed": 5.13, "potential_energy": 5.81, "taken_up_by_friction": 7.94, "lost_by_the_total's_error": -1.2}, "some_steps": {"columns": ["fs", "the projectile's depth, Å", "its kinetic energy, eV", "its nearest atom, Å", "the slab's kinetic energy, eV", "the potential energy, eV"], "rows": [[0.6, -3.02, 50.01, "O 3.46", 0.0, -0.01], [3.6, -2.37, 50.0, "O 2.91", 0.0, -0.01], [6.5, -1.72, 49.87, "O 2.41", 0.0, 0.12], [9.5, -1.07, 48.43, "Hf 1.97", 0.01, 1.5], [12.7, -0.43, 29.28, "Hf 1.34", 0.4, 20.04], [14.7, -0.22, 0.62, "Hf 1.15", 4.69, 45.12], [19.0, -0.7, 30.03, "Hf 1.80", 16.95, 3.25], [22.8, -1.34, 32.2, "O 2.48", 16.43, 1.72], [26.5, -1.98, 32.33, "O 2.97", 15.32, 2.71], [30.2, -2.62, 32.32, "O 3.47", 14.37, 3.66], [72.2, null, null, null, 7.58, 10.46], [491.1, null, null, null, 5.7, 5.91]]}}, "the_hardest_collision": {"about": "The step with the greatest force on the projectile, before anything had left. Its potential energy counts from the slab at rest and the projectile far away, and is a single point in each method on r²SCAN's structures.", "fs": 14.7, "depth_Å": -0.22, "nearest_atom": "Hf", "distance_Å": 1.15, "r²SCAN_force_eV_per_Å": 200.6, "the_projectile's_kinetic_energy_eV": 0.62, "potential_energy_eV": {"r²SCAN": 45.12, "r²SCAN+rVV10": 45.01, "PBEsol": 44.39, "RPBE": 45.98}, "the_methods'_spread": "1.59 eV, which is 3% of the impact's energy"}, "starting_structure": {"about": "36 atoms at and beneath the first contact, relaxed in r²SCAN. All places are in Cartesian Å, with x and y from the aim, and z from the host's top. The line of flight crosses x = y = 0 at z = -0.90.", "cell": [[11.87, 0.0, 0.0], [-4.945, 11.033, 0.0], [0.0, 0.0, 26.0]], "r²SCAN_gap_on_these_k-points_eV": 4.42, "atoms": ["O 1.43 -0.90 0.00", "O -4.18 2.77 0.00", "O -1.24 1.86 -0.44", "O 4.37 -1.82 -0.44", "O -1.31 -1.90 -0.56", "O 4.96 1.78 -0.56", "Hf -0.09 -0.03 -0.90", "O 1.19 1.65 -0.96", "O 1.32 -3.39 -1.17", "O -4.29 0.29 -1.17", "O 1.98 3.97 -1.17", "Hf -0.04 3.39 -1.18", "Hf -0.70 -3.96 -1.18", "Hf 2.52 -1.72 -1.43", "Hf -3.09 1.96 -1.43", "Hf -3.16 -1.50 -1.48", "Hf 3.10 2.18 -1.48", "O 3.52 0.17 -1.97", "O -2.08 3.85 -1.97", "O -2.74 -3.51 -1.97", "O -1.94 0.07 -2.18", "O 3.67 -3.60 -2.18", "O 0.83 -0.79 -2.50", "O 0.01 3.03 -3.14", "O -0.65 -4.32 -3.14", "O 2.71 2.11 -3.54", "O -3.55 -1.57 -3.54", "O 2.85 -1.68 -3.76", "O -2.75 2.00 -3.76", "Hf 3.87 0.24 -4.08", "O -1.13 -1.82 -4.22", "Hf -2.24 0.02 -4.30", "Hf 0.82 -1.23 -4.49", "O -0.31 0.59 -4.62", "Hf 0.96 2.17 -4.77", "O 2.11 0.34 -5.28"]}, "notes_on_the_results": {"doubts": ["The total energy rose by up to 1.20 eV (2% of the impact's energy)."]}, "run_times": ["r²SCAN relaxation in VASP (144 atoms): 2,528 s on 32 vCPUs (Intel Xeon).", "single points of a free atom or molecule in VASP, in several spin states (r²SCAN) (1 atoms): 35 s on 16 vCPUs (AMD EPYC).", "a leg of a r²SCAN trajectory in VASP, 4 runs (145 atoms): 3,807 to 7,708 s each on 32 vCPUs (AMD EPYC, Intel Xeon).", "r²SCAN relaxation in VASP, after an impact (144 atoms): 2,101 s on 32 vCPUs (AMD EPYC).", "single points in VASP (r²SCAN, r²SCAN+rVV10, PBEsol, RPBE), 2 runs (144 to 145 atoms): 476 to 798 s each on 32 vCPUs (AMD EPYC, Intel Xeon).", "single points of a free atom or molecule in VASP, in several spin states (r²SCAN, r²SCAN+rVV10, PBEsol, RPBE) (1 atoms): 72 s on 16 vCPUs (AMD EPYC).", "r²SCAN single point in VASP, with Bader's charges by critic2 (144 atoms): 340 s on 32 vCPUs (Intel Xeon)."]}